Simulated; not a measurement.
{"series": "Ordered monolayers: R–SH → RS* + H*; bare tetragonal SrTiO₃(001), TiO₂-ended; 2.20 molecules per nm²", "what_changes": "the tail", "about": "These values are gathered from the members' own records, and the series may have further members that aren't given here. A pair of members is compared in the methods that have both. The methods disagree on it if two put it in opposite orders, each by more than any stated margin, and it's otherwise too close to tell if one is within that margin. Signs are counted likewise. A percentage is null where the mean size is within the margin. Agreement between methods doesn't show that they're right.", "quantities": [{"quantity": "the energy of the equation, per molecule, in eV", "methods_and_checks": ["Plane-wave PAW DFT in VASP 6.6.1, at 0 K with no vibrations. rev-vdW-DF2 relaxed the structures, and r²SCAN+rVV10, optB88-vdW and BEEF-vdW are single points on those. These calculations missed our marks against measured monolayers, as their changes of work function are off by 69 to 87%, mostly too negative, and their energies are unchecked. A second, harder search of 55 random layers found a packing over 0.1 eV lower for 3 of them, by up to 0.3 eV (16%). It moved their changes of work function, which depend strongly on the packing, by about 0.14 eV (12%) on average, and by up to 1.6 eV."], "members": [{"member": "R = phenyl", "rev-vdW-DF2": -1.65, "r²SCAN+rVV10": -1.89, "optB88-vdW": -1.86, "BEEF-vdW": -1.26}, {"member": "R = 1H,1H,2H,2H-perfluorodecyl", "rev-vdW-DF2": -1.75, "r²SCAN+rVV10": -2.08, "optB88-vdW": -2.27, "BEEF-vdW": -1.63}], "agreement": {"margin": 0.1, "all methods": {"on_each_member's_sign": {"agree": 2, "disagree": 0}, "on_each_pair's_order": {"agree": 0, "disagree": 0, "too_close_to_tell": 1}}, "r²SCAN+rVV10 against rev-vdW-DF2": {"on_each_member's_sign": {"agree": 2, "disagree": 0}, "on_each_pair's_order": {"agree": 0, "disagree": 0, "too_close_to_tell": 1}, "mean_difference": -0.285, "mean_absolute_difference_as_percent_of_the_mean_size": 16.8, "mean_absolute_difference_in_changes_between_members_as_percent_of_their_mean_size": 90.0}, "optB88-vdW against rev-vdW-DF2": {"on_each_member's_sign": {"agree": 2, "disagree": 0}, "on_each_pair's_order": {"agree": 0, "disagree": 0, "too_close_to_tell": 1}, "mean_difference": -0.365, "mean_absolute_difference_as_percent_of_the_mean_size": 21.5, "mean_absolute_difference_in_changes_between_members_as_percent_of_their_mean_size": 310.0}, "BEEF-vdW against rev-vdW-DF2": {"on_each_member's_sign": {"agree": 2, "disagree": 0}, "on_each_pair's_order": {"agree": 0, "disagree": 0, "too_close_to_tell": 1}, "mean_difference": 0.255, "mean_absolute_difference_as_percent_of_the_mean_size": 15.0, "mean_absolute_difference_in_changes_between_members_as_percent_of_their_mean_size": 270.0}}}, {"quantity": "the change of work function, in eV", "methods_and_checks": ["Plane-wave PAW DFT in VASP 6.6.1, at 0 K with no vibrations. rev-vdW-DF2 relaxed the structures, and r²SCAN+rVV10, optB88-vdW and BEEF-vdW are single points on those. These calculations missed our marks against measured monolayers, as their changes of work function are off by 69 to 87%, mostly too negative, and their energies are unchecked. A second, harder search of 55 random layers found a packing over 0.1 eV lower for 3 of them, by up to 0.3 eV (16%). It moved their changes of work function, which depend strongly on the packing, by about 0.14 eV (12%) on average, and by up to 1.6 eV."], "members": [{"member": "R = phenyl", "rev-vdW-DF2": 0.39, "r²SCAN+rVV10": 0.51, "optB88-vdW": 0.38, "BEEF-vdW": 0.43}, {"member": "R = 1H,1H,2H,2H-perfluorodecyl", "rev-vdW-DF2": 0.61, "r²SCAN+rVV10": 0.73, "optB88-vdW": 0.61, "BEEF-vdW": 0.66}], "agreement": {"margin": 0.3, "all methods": {"on_each_member's_sign": {"agree": 2, "disagree": 0}, "on_each_pair's_order": {"agree": 0, "disagree": 0, "too_close_to_tell": 1}}, "r²SCAN+rVV10 against rev-vdW-DF2": {"on_each_member's_sign": {"agree": 2, "disagree": 0}, "on_each_pair's_order": {"agree": 0, "disagree": 0, "too_close_to_tell": 1}, "mean_difference": 0.12, "mean_absolute_difference_as_percent_of_the_mean_size": 24.0, "mean_absolute_difference_in_changes_between_members_as_percent_of_their_mean_size": null}, "optB88-vdW against rev-vdW-DF2": {"on_each_member's_sign": {"agree": 2, "disagree": 0}, "on_each_pair's_order": {"agree": 0, "disagree": 0, "too_close_to_tell": 1}, "mean_difference": -0.005, "mean_absolute_difference_as_percent_of_the_mean_size": 1.0, "mean_absolute_difference_in_changes_between_members_as_percent_of_their_mean_size": null}, "BEEF-vdW against rev-vdW-DF2": {"on_each_member's_sign": {"agree": 2, "disagree": 0}, "on_each_pair's_order": {"agree": 0, "disagree": 0, "too_close_to_tell": 1}, "mean_difference": 0.045, "mean_absolute_difference_as_percent_of_the_mean_size": 9.0, "mean_absolute_difference_in_changes_between_members_as_percent_of_their_mean_size": null}}}]}